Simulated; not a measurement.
{"material": "P6₃/mmc InGaO₃(11-20) on Pm-3m ScF₃(110)", "family": "junctions of semiconductors and insulators", "design": {"substrate": "ScF3", "film": "InGaO3", "fit": 1}, "method": "One abrupt interface between two stoichiometric slabs in vacuum, at 0 K, with the film strained to the substrate. Indices are on the axes of each space group's standard setting. Each crystal was relaxed beforehand in r²SCAN+rVV10 in VASP. The learned potential PET-MAD ranked its faces and endings, and with D3 chose the arrangement, and but for magnetic metals and some other magnets set the film's thinning and inner displacements and each slab's far face, which DFT holds as they are. r²SCAN+rVV10 in our DFT code (PAW, 480 eV, dipole correction) relaxed up to 6 Å on each side of the interface, and the same atoms of each slab alone, for up to three pairs of endings. The values are those of the pair with the highest work of separation less the cost of its two cuts, which is the potential's less what the bare slabs gain in DFT. Band edges are those of the unstrained bulk crystals in HSE06, plus any spin–orbit shift from r²SCAN in VASP, lined up by the atoms' potentials in each slab's middle, and followed to the interface along any field there.", "check_against_measurements": {"summary": "The valence offsets were compared with published measurements on 103 pairs, whatever face was measured, and the conduction offsets on 40, many of them derived from measured gaps. They were 0.91 and 0.93 eV off (root mean square). Half of the valence offsets were within 0.38 eV, but 19 missed by over 1 eV, and the worst by 3.9 eV. Sorted afterwards, those with a face that is said to be made neutral by a partly filled plane, or with a warning of a field, did no better than predicting no change, and those with a gap of over 6 eV were about 1.2 eV off. The work and the dipole are unchecked. About a fifth of the library was added after this comparison: most of its magnets, ordered alloys and semimetals, every crystal of over 24 atoms, and those with Pr, Nd or a noble gas.", "properties": {"valence offset": {"bar": "missed, with a mean error in a change of 0.92 eV, against a bar of 0.35 and 1.76 for predicting no change", "least_change_taken_as_resolved": "0.95 eV"}, "conduction offset": {"bar": "missed, with a mean error in a change of 0.70 eV, against a bar of 0.35 and 1.42 for predicting no change", "least_change_taken_as_resolved": "0.95 eV"}}}, "warnings": ["Nothing tests how far the two crystals would react in time, or whether this interface could be grown. Other faces, endings or oxygen contents can give very different values."], "caution": "Some of these results are doubtful; see the notes after them.", "substrate": {"formula": "ScF3", "space_group": "Pm-3m", "lattice_lengths_A": [4.032, 4.032, 4.032], "face": "(110)", "cells_in_the_ending": 1, "outer_planes_before_relaxing": "F, ScF at 1.4 Å, F₂ at 2.9 Å (the cut goes through a plane of F₂, and leaves it partly filled, with F)", "on_the_relaxed_bare_face": "each element's outermost atom lies at a depth of 0.0 Å for F and 1.8 Å for Sc", "hse06_gap_eV": 8.79, "r2scan_rvv10_gap_without_spin_orbit_coupling_eV": 6.98, "spin_orbit_coupling_included": false, "bare_ionisation_energy_eV": 12.85, "bare_electron_affinity_eV": 4.06}, "film": {"formula": "InGaO3", "space_group": "P6_3/mmc", "lattice_lengths_A": [3.322, 3.322, 12.027], "face": "(11-20)", "cells_in_the_ending": 1, "outer_planes_before_relaxing": "In₂Ga₂O₆, In₂Ga₂O₆ at 1.7 Å", "on_the_relaxed_bare_face": "each element's outermost atom lies at a depth of 0.0 Å for O, 0.2 Å for In and 0.3 Å for Ga", "note": "The lattice lengths are the unstrained crystal's, and the bare levels the strained film's.", "hse06_gap_eV": 3.3, "r2scan_rvv10_gap_without_spin_orbit_coupling_eV": 2.19, "spin_orbit_coupling_included": true, "bare_ionisation_energy_eV": 7.22, "bare_electron_affinity_eV": 3.92}, "fit": "1 cell of InGaO₃(11-20) on 3 of ScF₃(110), with [1-100] along [1-10], in 69.0 Å² and 194 atoms; the film is strained by +0.6% and −0.9% in the plane and +0.4% along its normal", "values": {"valence_offset_eV": 2.68, "conduction_offset_eV": -2.82, "work_of_separation_J_per_m2": 1.27, "shortest_distance_across_A": 1.85, "interface_dipole_eV": -2.95, "alignment": "straddling (type I), with the lower conduction edge in InGaO₃ and the higher valence edge in InGaO₃"}, "standard_errors": {}, "definitions": {"valence_offset_eV": "The film's valence edge less the substrate's.", "conduction_offset_eV": "The film's conduction edge less the substrate's.", "work_of_separation_J_per_m2": "The energy to part the interface into two relaxed slabs, with the film still strained.", "shortest_distance_across_A": "The shortest distance between an atom of the substrate and one of the film.", "interface_dipole_eV": "How far joining raises the film's levels against the substrate's, from where a common vacuum level puts them."}, "search": ["the learned potential PET-MAD, with D3's dispersion, relaxed 32 placings, and has a work of separation of 1.20 J/m² for this one", "ScF₃ ends, before relaxing and in one cell of its face, in F, ScF at 1.4 Å, F₂ at 2.9 Å (the cut goes through a plane of F₂, and leaves it partly filled, with F)", "InGaO₃ ends, before relaxing and in one cell of its face, in In₂Ga₂O₆, In₂Ga₂O₆ at 1.7 Å"], "other_endings": [], "bonding": "shortest distance across 1.85 Å (Ga–F, the film's atom first); contacts within 1.17 times their covalent radii and 0.7 Å of both atoms' shortest: Ga–F 2.9 per nm² at 1.85–2.09 Å, O–Sc 4.4 per nm² at 2.06–2.08 Å, In–F 2.9 per nm² at 2.16–2.18 Å", "structure": {"cell_A": [[0.0, 5.701, 0.0], [-12.095, 0.0, 0.0], [0.0, 0.0, 51.2]], "symbols": "F Sc F F F Sc F F F Sc F F F Sc F F F Sc F F F Sc F F F Sc F F F Sc F F F Sc F F F Sc F F F Sc F F F Sc F F F Sc F F F Sc F F F Sc F F F Sc F F F Sc F F F Sc F F F Sc F F F Sc F F F Sc F F In In Ga Ga O O O O O O In In Ga Ga O O O O O O In In Ga Ga O O O O O O In In Ga Ga O O O O O O In In Ga Ga O O O O O O In In Ga Ga O O O O O O In In Ga Ga O O O O O O In In Ga Ga O O O O O O In In Ga Ga O O O O O O In In Ga Ga O O O O O O In In Ga Ga O O O O O O", "substrate_atoms": 84, "positions_from_the_learned_potential_A": [[-8.06, 0.72, 6.79], [-8.06, 0.01, 8.48], [-6.04, 5.47, 8.51], [-8.06, 4.08, 9.71], [-8.06, 1.38, 9.88], [-8.06, 2.85, 11.27], [-6.04, 2.85, 11.3], [-8.06, 1.43, 12.69], [-8.06, 4.28, 12.69], [-8.06, 0.0, 14.11], [-6.05, 0.0, 14.11], [-8.06, 4.28, 15.54], [-8.06, 1.43, 15.54], [-8.06, 2.85, 16.96], [-6.05, 2.85, 16.96], [-8.06, 1.43, 18.39], [-8.06, 4.28, 18.39], [-8.06, 0.0, 19.81], [-6.05, 0.0, 19.81], [-8.06, 4.28, 21.24], [-8.06, 1.43, 21.24], [-8.06, 2.62, 22.75], [-6.04, 2.85, 22.81], [-8.12, 0.88, 23.82], [-8.11, 3.7, 24.43], [-8.05, 5.17, 25.7], [-6.02, 5.27, 25.62], [-8.01, 1.36, 26.19], [-4.03, 0.72, 6.79], [-4.03, 0.01, 8.48], [-2.01, 5.47, 8.51], [-4.03, 4.08, 9.71], [-4.03, 1.38, 9.88], [-4.03, 2.85, 11.27], [-2.01, 2.85, 11.3], [-4.03, 1.43, 12.69], [-4.03, 4.28, 12.69], [-4.03, 0.0, 14.11], [-2.02, 0.0, 14.11], [-4.03, 4.28, 15.54], [-4.03, 1.43, 15.54], [-4.03, 2.85, 16.96], [-2.02, 2.85, 16.96], [-4.03, 1.43, 18.39], [-4.03, 4.28, 18.39], [-4.03, 0.0, 19.81], [-2.02, 0.0, 19.81], [-4.03, 4.28, 21.24], [-4.03, 1.43, 21.24], [-4.02, 2.91, 22.68], [-2.0, 2.94, 22.68], [-3.91, 1.24, 23.77], [-3.93, 4.3, 24.23], [-4.14, 0.27, 25.47], [-2.0, 0.19, 25.82], [-4.18, 2.18, 26.08], [-0.0, 0.72, 6.79], [-12.09, 0.01, 8.48], [-10.07, 5.47, 8.51], [-0.0, 4.08, 9.71], [-12.09, 1.38, 9.88], [-12.09, 2.85, 11.27], [-10.08, 2.85, 11.3], [0.0, 1.43, 12.69], [0.0, 4.28, 12.69], [0.0, 0.0, 14.11], [-10.08, 0.0, 14.11], [0.0, 4.28, 15.54], [0.0, 1.43, 15.54], [0.0, 2.85, 16.96], [-10.08, 2.85, 16.96], [0.0, 1.43, 18.39], [0.0, 4.28, 18.39], [0.0, 0.0, 19.81], [-10.08, 0.0, 19.81], [0.0, 4.28, 21.24], [0.0, 1.43, 21.24], [-12.09, 2.91, 22.67], [-10.08, 2.87, 22.75], [-0.03, 1.28, 23.83], [-0.07, 4.29, 24.25], [-12.0, 0.24, 25.5], [-10.12, 5.18, 25.78], [-11.93, 2.13, 26.25], [-10.71, 3.61, 44.21], [-4.66, 3.55, 44.21], [-7.99, 2.03, 44.13], [-1.94, 5.13, 44.13], [-8.36, 3.84, 44.31], [-2.31, 3.33, 44.31], [-9.88, 1.69, 44.4], [-0.05, 5.19, 44.36], [-3.83, 5.47, 44.41], [-6.1, 1.98, 44.36], [-11.13, 0.74, 42.78], [-5.08, 0.73, 42.78], [-8.01, 4.66, 42.67], [-1.96, 2.51, 42.67], [-7.93, 0.85, 42.65], [-1.89, 0.62, 42.65], [-10.0, 4.68, 42.5], [-12.08, 2.63, 42.76], [-3.95, 2.49, 42.5], [-6.03, 4.53, 42.76], [-11.12, 3.6, 40.98], [-5.07, 3.57, 40.99], [-8.05, 1.74, 40.97], [-2.0, 5.43, 40.97], [-7.97, 3.65, 41.03], [-1.92, 3.52, 41.03], [-10.01, 1.72, 41.04], [-0.04, 5.5, 40.98], [-3.97, 5.45, 41.03], [-6.08, 1.66, 40.98], [-11.06, 0.73, 39.34], [-5.01, 0.73, 39.34], [-8.04, 4.54, 39.34], [-1.99, 2.63, 39.34], [-8.04, 0.75, 39.34], [-1.99, 0.72, 39.35], [-10.01, 4.55, 39.35], [-0.02, 2.63, 39.34], [-3.96, 2.65, 39.35], [-6.07, 4.52, 39.34], [-11.06, 3.59, 37.68], [-5.01, 3.58, 37.68], [-8.04, 1.69, 37.68], [-1.99, 5.48, 37.68], [-8.04, 3.6, 37.68], [-1.99, 3.57, 37.68], [-10.01, 1.69, 37.68], [-0.02, 5.48, 37.68], [-3.96, 5.5, 37.68], [-6.07, 1.67, 37.68], [-11.06, 0.73, 36.01], [-5.01, 0.73, 36.01], [-8.04, 4.54, 36.01], [-1.99, 2.63, 36.01], [-8.04, 0.75, 36.01], [-1.99, 0.72, 36.01], [-10.01, 4.55, 36.01], [-0.02, 2.63, 36.01], [-3.96, 2.65, 36.01], [-6.07, 4.52, 36.01], [-11.06, 3.59, 34.34], [-5.01, 3.58, 34.34], [-8.04, 1.69, 34.34], [-1.99, 5.48, 34.34], [-8.04, 3.6, 34.34], [-1.99, 3.57, 34.34], [-10.01, 1.69, 34.34], [-0.02, 5.48, 34.34], [-3.96, 5.5, 34.34], [-6.07, 1.67, 34.34], [-11.06, 0.73, 32.68], [-5.01, 0.73, 32.68], [-8.04, 4.54, 32.68], [-1.99, 2.63, 32.68], [-8.04, 0.75, 32.68], [-1.99, 0.72, 32.68], [-10.01, 4.55, 32.68], [-0.02, 2.63, 32.68], [-3.96, 2.65, 32.68], [-6.07, 4.52, 32.68], [-11.07, 3.6, 31.01], [-5.04, 3.58, 31.03], [-8.04, 1.74, 31.05], [-2.0, 5.45, 31.03], [-8.04, 3.67, 30.94], [-1.95, 3.56, 31.03], [-10.0, 1.72, 31.04], [-0.01, 5.51, 30.98], [-3.97, 5.47, 30.99], [-6.1, 1.7, 31.09], [-10.99, 0.77, 29.32], [-5.17, 0.73, 29.34], [-8.01, 4.68, 29.28], [-1.99, 2.52, 29.41], [-7.96, 0.83, 29.4], [-1.94, 0.61, 29.32], [-10.03, 4.59, 29.3], [-0.04, 2.6, 29.35], [-3.93, 2.45, 29.55], [-6.01, 4.51, 29.28], [-11.09, 3.51, 27.71], [-4.61, 3.44, 27.78], [-7.96, 2.13, 27.88], [-2.02, 5.24, 27.81], [-8.07, 4.06, 27.46], [-2.28, 3.45, 27.84], [-9.83, 1.93, 27.95], [-0.1, 5.28, 27.46], [-3.95, 5.44, 27.46], [-6.11, 2.0, 27.92]], "relaxed_positions_A": [[-8.06, 0.72, 6.79], [-8.06, 0.01, 8.48], [-6.04, 5.47, 8.51], [-8.06, 4.08, 9.71], [-8.06, 1.38, 9.88], [-8.06, 2.85, 11.27], [-6.04, 2.85, 11.3], [-8.06, 1.43, 12.69], [-8.06, 4.28, 12.69], [-8.06, 0.0, 14.11], [-6.05, 0.0, 14.11], [-8.06, 4.28, 15.54], [-8.06, 1.43, 15.54], [-8.06, 2.85, 16.96], [-6.05, 2.85, 16.96], [-8.06, 1.43, 18.39], [-8.06, 4.28, 18.39], [-8.06, 0.0, 19.81], [-6.05, 0.0, 19.81], [-8.06, 4.28, 21.24], [-8.06, 1.43, 21.24], [-8.07, 2.63, 22.74], [-6.04, 2.85, 22.81], [-8.12, 0.89, 23.81], [-8.1, 3.69, 24.44], [-8.05, 5.17, 25.69], [-6.02, 5.27, 25.63], [-8.01, 1.36, 26.18], [-4.03, 0.72, 6.79], [-4.03, 0.01, 8.48], [-2.01, 5.47, 8.51], [-4.03, 4.08, 9.71], [-4.03, 1.38, 9.88], [-4.03, 2.85, 11.27], [-2.01, 2.85, 11.3], [-4.03, 1.43, 12.69], [-4.03, 4.28, 12.69], [-4.03, 0.0, 14.11], [-2.02, 0.0, 14.11], [-4.03, 4.28, 15.54], [-4.03, 1.43, 15.54], [-4.03, 2.85, 16.96], [-2.02, 2.85, 16.96], [-4.03, 1.43, 18.39], [-4.03, 4.28, 18.39], [-4.03, 0.0, 19.81], [-2.02, 0.0, 19.81], [-4.03, 4.28, 21.24], [-4.03, 1.43, 21.24], [-4.02, 2.91, 22.68], [-2.01, 2.95, 22.68], [-3.9, 1.24, 23.76], [-3.93, 4.3, 24.23], [-4.14, 0.27, 25.46], [-2.0, 0.19, 25.8], [-4.18, 2.19, 26.07], [-0.0, 0.72, 6.79], [-12.09, 0.01, 8.48], [-10.07, 5.47, 8.51], [-0.0, 4.08, 9.71], [-12.09, 1.38, 9.88], [-12.09, 2.85, 11.27], [-10.08, 2.85, 11.3], [0.0, 1.43, 12.69], [0.0, 4.28, 12.69], [0.0, 0.0, 14.11], [-10.08, 0.0, 14.11], [0.0, 4.28, 15.54], [0.0, 1.43, 15.54], [0.0, 2.85, 16.96], [-10.08, 2.85, 16.96], [0.0, 1.43, 18.39], [0.0, 4.28, 18.39], [0.0, 0.0, 19.81], [-10.08, 0.0, 19.81], [0.0, 4.28, 21.24], [0.0, 1.43, 21.24], [-12.1, 2.91, 22.67], [-10.08, 2.87, 22.76], [-0.03, 1.27, 23.82], [-0.06, 4.29, 24.25], [-12.0, 0.24, 25.49], [-10.12, 5.2, 25.77], [-11.93, 2.13, 26.24], [-10.7, 3.61, 44.2], [-4.65, 3.55, 44.2], [-7.99, 2.03, 44.12], [-1.94, 5.13, 44.12], [-8.36, 3.84, 44.29], [-2.31, 3.32, 44.3], [-9.87, 1.69, 44.39], [-0.05, 5.19, 44.35], [-3.83, 5.47, 44.39], [-6.09, 1.97, 44.35], [-11.12, 0.73, 42.76], [-5.08, 0.72, 42.77], [-8.01, 4.66, 42.66], [-1.96, 2.5, 42.66], [-7.93, 0.85, 42.64], [-1.89, 0.61, 42.64], [-10.0, 4.67, 42.49], [-12.08, 2.63, 42.75], [-3.95, 2.49, 42.49], [-6.03, 4.53, 42.75], [-11.11, 3.59, 40.97], [-5.07, 3.57, 40.98], [-8.05, 1.73, 40.96], [-2.0, 5.43, 40.96], [-7.97, 3.65, 41.02], [-1.92, 3.52, 41.02], [-10.01, 1.72, 41.02], [-0.03, 5.5, 40.97], [-3.96, 5.44, 41.02], [-6.08, 1.66, 40.97], [-11.06, 0.73, 39.33], [-5.01, 0.73, 39.33], [-8.04, 4.54, 39.33], [-1.99, 2.63, 39.33], [-8.04, 0.75, 39.33], [-1.99, 0.72, 39.33], [-10.01, 4.54, 39.33], [-0.02, 2.62, 39.33], [-3.96, 2.65, 39.33], [-6.07, 4.51, 39.33], [-11.06, 3.58, 37.66], [-5.01, 3.58, 37.66], [-8.04, 1.69, 37.66], [-1.99, 5.48, 37.66], [-8.04, 3.6, 37.66], [-1.99, 3.57, 37.66], [-10.01, 1.69, 37.67], [-0.02, 5.47, 37.66], [-3.96, 5.5, 37.67], [-6.07, 1.66, 37.66], [-11.06, 0.73, 36.0], [-5.01, 0.73, 36.0], [-8.04, 4.54, 36.0], [-1.99, 2.63, 36.0], [-8.04, 0.75, 36.0], [-1.99, 0.72, 36.0], [-10.01, 4.54, 36.0], [-0.02, 2.62, 36.0], [-3.96, 2.65, 36.0], [-6.07, 4.51, 36.0], [-11.06, 3.58, 34.33], [-5.01, 3.58, 34.33], [-8.04, 1.69, 34.33], [-1.99, 5.48, 34.33], [-8.04, 3.6, 34.33], [-1.99, 3.57, 34.33], [-10.01, 1.69, 34.33], [-0.02, 5.47, 34.33], [-3.96, 5.5, 34.33], [-6.07, 1.66, 34.33], [-11.06, 0.73, 32.66], [-5.01, 0.73, 32.66], [-8.04, 4.54, 32.66], [-1.99, 2.63, 32.66], [-8.04, 0.75, 32.66], [-1.99, 0.72, 32.66], [-10.01, 4.54, 32.66], [-0.02, 2.62, 32.66], [-3.96, 2.65, 32.66], [-6.07, 4.51, 32.66], [-11.07, 3.6, 31.0], [-5.04, 3.58, 31.01], [-8.04, 1.74, 31.04], [-2.0, 5.45, 31.01], [-8.04, 3.67, 30.93], [-1.95, 3.55, 31.02], [-10.0, 1.72, 31.03], [-0.01, 5.5, 30.97], [-3.96, 5.47, 30.97], [-6.1, 1.7, 31.08], [-10.99, 0.76, 29.31], [-5.18, 0.73, 29.32], [-8.01, 4.68, 29.27], [-1.99, 2.53, 29.39], [-7.96, 0.82, 29.39], [-1.94, 0.62, 29.31], [-10.03, 4.58, 29.29], [-0.05, 2.6, 29.34], [-3.93, 2.45, 29.54], [-6.01, 4.51, 29.26], [-11.08, 3.51, 27.7], [-4.62, 3.44, 27.77], [-7.97, 2.13, 27.86], [-2.02, 5.25, 27.79], [-8.07, 4.06, 27.45], [-2.28, 3.45, 27.82], [-9.83, 1.93, 27.95], [-0.1, 5.28, 27.46], [-3.95, 5.45, 27.45], [-6.12, 2.0, 27.91]], "largest_force_eV_per_A": 0.025}, "notes_on_the_results": {"warnings": ["ScF₃'s bare levels, and so the dipole, are those of its partly filled plane, and may be far from a real surface's. So may the line-up, where the crystals hardly bond.", "Alone, the slab of ScF₃ has rearranged, moving an atom of F by 1.5 Å. Its bare levels are that slab's, and the work is measured against it."]}, "run_times": ["structure search with the learned potential PET-MAD and D3 (194 atoms): 821 s on 16 vCPUs (AMD EPYC).", "r²SCAN+rVV10 potentials and edges of a bulk crystal in our DFT code, 2 runs (4 to 10 atoms): 6 s each on 16 vCPUs (AMD EPYC).", "HSE06 band edges of a bulk crystal in our DFT code, 2 runs (4 to 10 atoms): 5 to 8 s each on 16 vCPUs (AMD EPYC).", "r²SCAN+rVV10 relaxation of a slab in our DFT code, 3 runs (84 to 194 atoms): 91 to 276 s each on 16 vCPUs (AMD EPYC, Intel Xeon).", "r²SCAN+rVV10 single point of a slab in our DFT code, 3 runs (84 to 194 atoms): 27 to 146 s each on 16 vCPUs (AMD EPYC)."]}